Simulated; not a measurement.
{"formula": "Ni8N", "space_group": "Fm-3m", "property": "Bader charges", "method": {"name": "r²SCAN, with Bader's analysis of the density", "program": "our DFT code", "known_error": "In our tests on over 100 crystals, our DFT code's and VASP's mean charges of an element differed by 0.01 e in the median, and by about 0.3 e at most, in perchlorates, where our DFT code's match a calculation with all the electrons."}, "notes": ["Sites are numbered by element in the order of the structure's list, and are given only where an element's atoms differ by 0.05 e or more.", "A Bader charge is not an oxidation state: in a salt it's usually smaller, and in an alloy it also counts how the atoms share the space.", "Our own script averages the atoms' charges, and gives any maximum of the density on a bond between two like atoms of a non-metal or metalloid to those atoms.", "Electrons between the atoms, as in an electride, count as an atom's unless the density has a maximum there.", "The remaining notes are on the crystal's structure and ground state.", "r²SCAN can give a metal moments that are too large, or that the real one lacks, and can choose the wrong order."], "structure": {"cell": {"a": 7.147}, "sites": [["Ni", "8c", 0.25, 0.25, 0.25], ["Ni", "24e", 0.2576, 0, 0], ["N", "4a", 0, 0, 0]], "relaxed_in": "r²SCAN", "starting_structure": "a guess, made by putting other elements into another crystal's structure, and relaxing or resizing it with learned potentials"}, "values": {"mean_charges_e": {"Ni": 0.14, "N": -1.12}, "charges_of_unlike_sites_e": {"Ni1": 0.02, "Ni2": 0.18}, "mean_basin_volumes_Å3": {"Ni": 10.5, "N": 7.1}}, "ground_state": {"method": "r²SCAN", "program": "our DFT code", "energy_above_hull_meV_per_atom": 79, "magnetic_order": "ferromagnetic"}, "notes_on_the_results": {"notes": ["The remaining notes are on the crystal's structure and ground state.", "The crystal's relaxation began in space group I4/mmm with 9 atoms in the primitive cell, and ended within 0.03 Å of the higher symmetry of space group Fm-3m."]}, "run_times": {"this_property": ["Our DFT code, r²SCAN single point with Bader charges (9 atoms, 1,024 k-points, spin-polarised): 53 s on 4 vCPUs (AMD EPYC)."]}}